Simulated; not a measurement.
{"title": "Ordered monolayers of R–SH (R = pentafluorophenyl) on bare Ir(111)", "method": "Plane-wave PAW DFT in VASP 6.6.1, at 0 K with no vibrations. rev-vdW-DF2 relaxed the structures, and r²SCAN+rVV10, optB88-vdW and BEEF-vdW are single points on those. The three vdW-DFs use VASP's recommended PAW datasets at 500 eV, and r²SCAN+rVV10 harder ones at 600 eV. The single points have real-space projectors, a dipole correction and on a metal a finer mesh of k-points than the relaxations. Smearing is Gaussian, of 0.15 eV on a metal and otherwise 0.03, and energies are extrapolated to none. At each density, rigid molecules with extended chains were packed from random starts, the learned potential PET-MAD-S with D3 relaxed and varied the best of those, and DFT relaxed the lowest few. The free molecule is the lowest of up to four conformers, with its chain extended. Further searches started with a ring lying flat on the face, and at each density also with an upright molecule beside it. That one had to stay bound to the face.", "known_errors": "This kind of calculation missed our marks against measured monolayers, each of which was compared at its measured density, or else at the one with the lowest energy per molecule. For 33 layers the change of work function was off by 0.5 to 0.6 eV (69 to 87%, by the functional), mostly too negative, which is about as poor as guessing one value. Only 8 of those were measured from a clean face, and there rev-vdW-DF2 was off by 0.4 eV (56%). The tilts of 22 were off by 23° (109%), mostly too large. The thicknesses of 13 were off by 18%, and the densities of 18 by 19%, both mostly too small. The energies are unchecked. A second, harder search of 55 random layers found a packing over 0.1 eV lower for 3 of them, by up to 0.3 eV (16%). It moved their changes of work function, which depend strongly on the packing, by about 0.14 eV (12%) on average, and by up to 1.6 eV. Finer k-points moved 16 layers' energies by at most 0.02 eV (0.3% on average). The layer is a perfect crystal with at most three molecules in its cell, on a flat face. So small a cell can space the heads unevenly, which overstates a layer's crowding. A real layer has disordered chains, domains and pinholes, and may rebuild the face, as thiolates do on Cu, Ag and Au by binding adatoms. The search started from the stated form of the head, with acidic protons free to move, so another form may be lower. No barrier to forming the layer, or to its falling apart, was calculated. The energies leave out the entropy that a gas loses on binding, and any solvent, so they don't by themselves say which density forms. ", "face": {"name": "bare Ir(111)", "made": "The slab was cut from the bulk crystal, with 4 atomic layers. The lowest 2 are held at the bulk's places. It keeps the lattice constants of r²SCAN+rVV10, and was relaxed again in each layer's own cell."}, "molecule": {"formula": "C₆HF₅S", "smiles": "Sc1c(F)c(F)c(F)c(F)c1F", "R": "pentafluorophenyl"}, "equation": "R–SH → RS* + ½ H₂", "notation": "* marks what is on the face, and a negative energy is downhill from the clean face and the gas. A tilt is from the face's normal, and the thickness runs from the clean face's highest atom to each molecule's highest, both other than H, and is averaged over the cell's molecules. The change of work function is that of the vacuum level over the face, against that under the slab.", "layers": [{"molecules_per_nm²": 3.93, "area_per_molecule_Å²": 25.5, "molecules_in_the_cell": 2, "k_points": "6×6", "energy_of_the_equation_per_molecule_eV": {"rev-vdW-DF2": -1.71, "r²SCAN+rVV10": -2.01, "optB88-vdW": -1.84, "BEEF-vdW": -1.29}, "energy_per_area_in_rev-vdW-DF2_eV_per_nm²": -6.7, "change_of_work_function_eV": {"rev-vdW-DF2": -0.33, "r²SCAN+rVV10": -0.34, "optB88-vdW": -0.26, "BEEF-vdW": -0.13}, "work_function_of_the_clean_slab_eV": {"rev-vdW-DF2": 5.8, "r²SCAN+rVV10": 5.65, "optB88-vdW": 5.78, "BEEF-vdW": 5.73}, "tilt_of_each_tail_degrees": [31, 31], "thickness_Å": 6.9, "each_molecule's_bonds_to_the_face_Å": ["S–Ir 2.34, S–Ir 2.35, S–Ir 2.82", "S–Ir 2.35, S–Ir 2.35, S–Ir 2.83"], "packings_relaxed_with_the_potential": 74, "DFT's_other_packings_above_it_eV_per_molecule": [0.03, 0.1]}, {"molecules_per_nm²": 3.14, "area_per_molecule_Å²": 31.8, "molecules_in_the_cell": 2, "k_points": "4×8", "energy_of_the_equation_per_molecule_eV": {"rev-vdW-DF2": -1.95, "r²SCAN+rVV10": -2.29, "optB88-vdW": -1.92, "BEEF-vdW": -1.21}, "energy_per_area_in_rev-vdW-DF2_eV_per_nm²": -6.1, "change_of_work_function_eV": {"rev-vdW-DF2": -0.41, "r²SCAN+rVV10": -0.43, "optB88-vdW": -0.33, "BEEF-vdW": -0.19}, "work_function_of_the_clean_slab_eV": {"rev-vdW-DF2": 5.79, "r²SCAN+rVV10": 5.64, "optB88-vdW": 5.78, "BEEF-vdW": 5.72}, "tilt_of_each_tail_degrees": [64, 24], "thickness_Å": 6.0, "each_molecule's_bonds_to_the_face_Å": ["C–Ir 2.09, C–Ir 2.16, C–Ir 2.18, S–Ir 2.31, S–Ir 2.41, S–Ir 2.87", "S–Ir 2.35, S–Ir 2.35, S–Ir 2.57"], "packings_relaxed_with_the_potential": 73, "DFT's_other_packings_above_it_eV_per_molecule": [0.05, 0.05, 0.05], "doubts": ["Some of these results are doubtful; see the notes after them."], "notes_on_the_results": {"doubts": ["A ring has leant over, and binds the metal through its own carbons, so its values are unlike an upright layer's, which in BEEF-vdW is often the lower."]}}, {"molecules_per_nm²": 2.62, "area_per_molecule_Å²": 38.2, "molecules_in_the_cell": 2, "k_points": "5×5", "energy_of_the_equation_per_molecule_eV": {"rev-vdW-DF2": -2.34, "r²SCAN+rVV10": -2.71, "optB88-vdW": -2.18, "BEEF-vdW": -1.5}, "energy_per_area_in_rev-vdW-DF2_eV_per_nm²": -6.1, "change_of_work_function_eV": {"rev-vdW-DF2": -0.29, "r²SCAN+rVV10": -0.28, "optB88-vdW": -0.22, "BEEF-vdW": -0.07}, "work_function_of_the_clean_slab_eV": {"rev-vdW-DF2": 5.78, "r²SCAN+rVV10": 5.64, "optB88-vdW": 5.77, "BEEF-vdW": 5.72}, "tilt_of_each_tail_degrees": [86, 21], "thickness_Å": 5.2, "each_molecule's_bonds_to_the_face_Å": ["C–Ir 2.11, C–Ir 2.11, C–Ir 2.13, C–Ir 2.14, C–Ir 2.14, C–Ir 2.19, S–Ir 2.33, S–Ir 2.48, S–Ir 2.97", "S–Ir 2.32, S–Ir 2.32, S–Ir 2.46"], "packings_relaxed_with_the_potential": 53, "DFT's_other_packings_above_it_eV_per_molecule": [0.18], "doubts": ["Some of these results are doubtful; see the notes after them."], "notes_on_the_results": {"doubts": ["A ring has leant over, and binds the metal through its own carbons, so its values are unlike an upright layer's, which in BEEF-vdW is often the lower."]}}], "between_the_densities": {"molecules_per_nm²_with_the_lowest_energy_per_molecule": {"rev-vdW-DF2": 2.62, "r²SCAN+rVV10": 2.62, "optB88-vdW": 2.62, "BEEF-vdW": 2.62}, "one_density_is_within_0.05_eV_of_the_lowest_in_every_method": true, "energy_of_each_added_molecule_eV": {"from 2.62 to 3.14 per nm²": {"rev-vdW-DF2": 0.0, "r²SCAN+rVV10": -0.2, "optB88-vdW": -0.6, "BEEF-vdW": 0.2}, "from 3.14 to 3.93 per nm²": {"rev-vdW-DF2": -0.7, "r²SCAN+rVV10": -0.9, "optB88-vdW": -1.6, "BEEF-vdW": -1.6}}, "note": "An added molecule's energy is a small difference between two layers, which magnifies their errors several times."}, "structure_of_one_layer": {"molecules_per_nm²": 3.93, "cell_Å": [[-6.777, -2.348, 0.0], [1.355, -7.043, 0.0], [0.0, 0.0, 30.0]], "atoms_Å": ["Ir 0.00 -3.13 1.00 held", "Ir -5.42 -6.26 3.21 held", "Ir -4.08 -7.03 5.46", "Ir -2.70 -7.82 7.61", "Ir -1.36 -0.78 1.00 held", "Ir 0.00 -1.57 3.21 held", "Ir -5.42 -4.70 5.41", "Ir -4.06 -5.48 7.70", "Ir -4.07 -5.48 1.00 held", "Ir -2.71 -6.26 3.21 held", "Ir -1.36 -7.04 5.41", "Ir -1.35 -0.79 7.71", "Ir -5.42 -3.13 1.00 held", "Ir -4.07 -3.91 3.21 held", "Ir -2.71 -4.69 5.41", "Ir -1.34 -5.48 7.58", "Ir -5.42 -7.83 1.00 held", "Ir -4.07 -8.61 3.21 held", "Ir -4.07 -2.34 5.41", "Ir -2.71 -3.11 7.71", "Ir -2.71 -3.13 1.00 held", "Ir -1.36 -3.91 3.21 held", "Ir -0.01 -4.69 5.41", "Ir -5.42 -7.80 7.70", "Ir -2.71 -7.83 1.00 held", "Ir -2.71 -1.57 3.21 held", "Ir -1.37 -2.34 5.46", "Ir 0.01 -3.13 7.61", "Ir -1.36 -5.48 1.00 held", "Ir 0.00 -6.26 3.21 held", "Ir 1.35 -7.04 5.41", "Ir -5.41 -3.14 7.58", "S -0.35 0.23 9.58", "C -1.48 0.58 10.93", "C -1.86 1.84 11.39", "F -1.51 2.96 10.72", "C -2.59 1.99 12.57", "F -2.97 3.21 13.00", "C -2.92 0.87 13.33", "F -3.63 1.02 14.47", "C -2.52 -0.40 12.91", "F -2.82 -1.48 13.66", "C -1.82 -0.52 11.72", "F -1.45 -1.76 11.32", "S -3.07 -4.47 9.58", "C -4.20 -4.12 10.94", "C -4.54 -5.23 11.73", "F -4.17 -6.46 11.33", "C -5.23 -5.10 12.93", "F -5.53 -6.18 13.68", "C -5.62 -3.83 13.36", "F -6.31 -3.68 14.50", "C -5.29 -2.71 12.59", "F -5.66 -1.49 13.03", "C -4.58 -2.86 11.41", "F -4.23 -1.74 10.73"]}, "run_times": ["rev-vdW-DF2 relaxation of a molecule in VASP, with the learned potential PET-MAD-S choosing the steps (13 atoms): 239 s on 32 vCPUs (AMD EPYC).", "single points of a molecule in VASP, in rev-vdW-DF2, optB88-vdW, BEEF-vdW (13 atoms): 351 s on 32 vCPUs (AMD EPYC).", "single points of a molecule in VASP, in r²SCAN+rVV10 (13 atoms): 213 s on 32 vCPUs (AMD EPYC).", "rev-vdW-DF2 relaxation of a molecule in VASP, with the learned potential PET-MAD-S choosing the steps (2 atoms): 160 s on 8 vCPUs (AMD EPYC).", "single points of a molecule in VASP, in rev-vdW-DF2, optB88-vdW, BEEF-vdW (2 atoms): 206 s on 8 vCPUs (AMD EPYC).", "single points of a molecule in VASP, in r²SCAN+rVV10 (2 atoms): 183 s on 8 vCPUs (AMD EPYC).", "search over packings with the learned potential PET-MAD-S and D3, 5 runs (56 to 72 atoms): 202 to 723 s each on 32 vCPUs (AMD EPYC, Intel Xeon).", "rev-vdW-DF2 relaxation in VASP, with the learned potential PET-MAD-S choosing the steps, 8 runs (56 to 72 atoms): 1,890 to 4,263 s each on 32 vCPUs (AMD EPYC, Intel Xeon).", "rev-vdW-DF2 relaxation in VASP, with the learned potential PET-MAD-S choosing the steps, 15 runs (24 to 48 atoms): 561 to 4,062 s each on 16 vCPUs (AMD EPYC, Intel Xeon).", "single points in VASP, in rev-vdW-DF2, optB88-vdW, BEEF-vdW, 6 runs (56 to 72 atoms): 2,006 to 3,915 s each on 32 vCPUs (AMD EPYC, Intel Xeon).", "single points in VASP, in rev-vdW-DF2, optB88-vdW, BEEF-vdW, 8 runs (24 to 48 atoms): 1,215 to 4,004 s each on 16 vCPUs (AMD EPYC, Intel Xeon).", "single points in VASP, in r²SCAN+rVV10, 6 runs (32 to 72 atoms): 2,980 to 8,911 s each on 32 vCPUs (AMD EPYC, Intel Xeon).", "single points in VASP, in rev-vdW-DF2, with spin, 3 runs (56 to 72 atoms): 485 to 1,083 s each on 32 vCPUs (AMD EPYC, Intel Xeon).", "search over packings with the learned potential PET-MAD-S and D3, 2 runs (36 atoms): 123 to 207 s each on 16 vCPUs (AMD EPYC, Intel Xeon)."]}